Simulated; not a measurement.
{"formula": "Fr2SeCl4", "space_group": "I4/mmm", "property": "relaxed structure and formation energy", "method": {"name": "r²SCAN+rVV10", "program": "dft", "known_error": "On compounds with a large volume per atom in our tests, it missed measured formation enthalpies by 0.06 eV per atom and volumes by 1.7% on average."}, "notes": ["A learned potential took the relaxation's first steps, and DFT finished it. No distortion of lower symmetry was looked for, except any that an order of spins or orbitals brings, so the crystal may be unstable against one.", "The values with spin–orbit coupling rest on a further run, with no atom moved. All the others leave it out.", "The hull is built from a list of measured and predicted phases of these elements, in the same method. Most of those were relaxed by a learned potential and then loosely by DFT, which in a few left the potential's cell as it was.", "Our list of phases has no other structure of this formula, so none was compared.", "Nearly all the compounds of Fr from which the hull is built are copies of like elements' compounds, so a missing competing phase is likelier than usual.", "Francium has no stable isotope, so this crystal is radioactive.", "The gap of a halide in r²SCAN+rVV10 is typically 25 to 35% too narrow, by our tests."], "structure": {"cell": {"a": 7.452, "c": 9.648}, "sites": [["Fr", "4d", 0, 0.5, 0.25], ["Se", "2a", 0, 0, 0], ["Cl", "8h", 0.234, 0.234, 0]], "relaxed_in": "r²SCAN+rVV10", "before_relaxation": {"source": "a guess, made by putting other elements into another crystal's structure, with its cell estimated from like compounds, by learned potentials and a fit to DFT's volumes", "space_group": "I4/mmm", "cell": {"a": 7.67, "c": 9.433}, "sites": [["Fr", "4d", 0, 0.5, 0.25], ["Se", "2a", 0, 0, 0], ["Cl", "8h", 0.2315, 0.2315, 0]]}}, "values": {"formation_energy_eV_per_atom": -1.497, "energy_above_hull_meV_per_atom": 61, "band_gap_eV": 2.57, "gap_is_direct": false, "least_direct_gap_eV": 2.6, "density_g_per_cm3": 4.13, "volume_Å3_per_atom": 38.27, "magnetic_order": "none", "formation_energy_with_spin_orbit_eV_per_atom": -1.497, "band_gap_with_spin_orbit_eV": 2.56, "least_direct_gap_with_spin_orbit_eV": 2.59, "dimensions_of_bonding": 3, "is_polar": false, "nearest_neighbours_Å": {"Se–Cl": 2.47, "Fr–Cl": 3.58}, "neighbours": {"Fr": "8 Cl at 3.58 Å [distorted FrCl₈ cube]", "Se": "4 Cl at 2.47 Å [SeCl₄ square]", "Cl": "1 Se at 2.47 Å and 4 Fr at 3.58 Å"}, "lowest_mixture_of_other_formulas": [{"formula": "Fr2SeCl6", "space_group": "Fm-3m", "share_of_atoms": 0.643, "formation_energy_eV_per_atom": -1.417, "structure_is_by_analogy": true}, {"formula": "FrCl", "space_group": "Pm-3m", "share_of_atoms": 0.286, "formation_energy_eV_per_atom": -2.266, "structure_is_by_analogy": true}, {"formula": "Se", "share_of_atoms": 0.071}], "energy_above_that_mixture_meV_per_atom": 61}, "notes_on_the_results": {"notes": ["The formation energy is relative to bcc Fr (a calculated form, as the solid has never been made), trigonal Se and Cl₂ molecules.", "The relaxed crystal is itself among the listed phases, one built by analogy with a form of Cs₂SeCl₄.", "No moments survive from a start with parallel spins.", "The band gap is indirect, from the zone-boundary point k = (0.5, 0.5, 0.5) to a point near k = (0.51, 0, 0). The least direct gap lies at a point near k = (0.51, 0, 0). Here k is in the reciprocal axes of the conventional cell."]}, "run_times": {"relaxation_and_ground_state": ["The learned potential PET-MAD, first guess at the structure, which DFT may not use (7 atoms): 10 s on 4 vCPUs (AMD EPYC).", "r²SCAN+rVV10 single point, 2 runs (7 atoms): 20 s (3×3×3 k-mesh) and 62 s (45 k-points, spin-polarised) on 4 vCPUs (Intel Xeon).", "r²SCAN+rVV10 relaxation (7 atoms, 45 k-points, 7 steps): 90 s on 4 vCPUs (Intel Xeon).", "r²SCAN+rVV10 relaxation (7 atoms, 144 k-points, 2 steps): 19 s on 16 vCPUs (Intel Xeon).", "r²SCAN+rVV10 single point with band energies, 2 runs (7 atoms, 45 k-points): 27 s (bands at 38 k-points) and 31 s (bands at 20 k-points) on 4 vCPUs (Intel Xeon).", "r²SCAN+rVV10+SOC single point with band energies (7 atoms, 3×3×3 k-mesh, bands at 12 k-points): 13 s on 16 vCPUs (AMD EPYC).", "Together these used 25 vCPU-minutes."]}}